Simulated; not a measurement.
{"series": "Adsorption of the hydrides of C, N, O and F on hydroxylated anatase TiO₂(001), with 4.7 terminal OH per nm²", "what_changes": "the element", "about": "These values are gathered from the members' own records, and the series may have further members that aren't given here. A pair of members is compared in the methods that have both. The methods disagree on it if two put it in opposite orders, each by more than any stated margin, and it's otherwise too close to tell if one is within that margin. Signs are counted likewise. A percentage is null where the mean size is within the margin. Agreement between methods doesn't show that they're right.", "quantities": [{"quantity": "adsorption energy, in eV", "methods_and_checks": ["Plane-wave PAW DFT, with one adsorbate in a periodic slab's cell. A learned potential proposed the poses, r²SCAN+rVV10 relaxed the best, and the other functionals took its lowest structure, which they relaxed again on metals and left as it was elsewhere, so another form may be lower in them. Each value is for the lowest structure found in which the adsorbate stays whole, counted from the clean slab and the free adsorbate, and is negative for binding. A member that reacted in every start, or in effect in its lowest structure, is missing. Reactions weren't searched for and no barrier was calculated, so a member with no remark on a lower product may be only metastable too. Members can also differ in their cell, as each one's coverage shows, and unlike surfaces in their slab's thickness and in how fully they're ended."], "members": [{"member": "CH4", "note": "0.8 per nm²; no bond to the surface; its class is unchecked against measurements", "r²SCAN+rVV10": -0.19, "rev-vdW-DF2": -0.15, "RPBE-D3": -0.21, "HSE06-D3": -0.21, "ωB97M-V": -0.18}, {"member": "NH3", "note": "0.8 per nm²; N bonded to the surface's Ti at 2.27 Å; the search also met a lower product of a reaction, at -0.97 eV in r²SCAN+rVV10; its class is unchecked against measurements", "r²SCAN+rVV10": -0.87, "rev-vdW-DF2": -0.74, "RPBE-D3": -0.72, "HSE06-D3": -0.84, "ωB97M-V": -0.84}, {"member": "H2O", "note": "0.8 per nm²; hydrogen-bonded; its class is unchecked against measurements", "r²SCAN+rVV10": -0.71, "rev-vdW-DF2": -0.67, "RPBE-D3": -0.61, "HSE06-D3": -0.69, "ωB97M-V": -0.6}, {"member": "HF", "note": "0.8 per nm²; hydrogen-bonded; the search also met a lower product of a reaction, at -1.16 eV in r²SCAN+rVV10; its class is unchecked against measurements", "r²SCAN+rVV10": -0.69, "rev-vdW-DF2": -0.64, "RPBE-D3": -0.57, "HSE06-D3": -0.67, "ωB97M-V": -0.6}], "agreement": {"margin": 0.05, "all methods": {"on_each_member's_sign": {"agree": 4, "disagree": 0}, "on_each_pair's_order": {"agree": 5, "disagree": 0, "too_close_to_tell": 1}}, "rev-vdW-DF2 against r²SCAN+rVV10": {"on_each_member's_sign": {"agree": 4, "disagree": 0}, "on_each_pair's_order": {"agree": 5, "disagree": 0, "too_close_to_tell": 1}, "mean_difference": 0.065, "mean_absolute_difference_as_percent_of_the_mean_size": 10.6, "mean_absolute_difference_in_changes_between_members_as_percent_of_their_mean_size": 13.6}, "RPBE-D3 against r²SCAN+rVV10": {"on_each_member's_sign": {"agree": 4, "disagree": 0}, "on_each_pair's_order": {"agree": 5, "disagree": 0, "too_close_to_tell": 1}, "mean_difference": 0.0875, "mean_absolute_difference_as_percent_of_the_mean_size": 15.9, "mean_absolute_difference_in_changes_between_members_as_percent_of_their_mean_size": 25.7}, "HSE06-D3 against r²SCAN+rVV10": {"on_each_member's_sign": {"agree": 4, "disagree": 0}, "on_each_pair's_order": {"agree": 5, "disagree": 0, "too_close_to_tell": 1}, "mean_difference": 0.0125, "mean_absolute_difference_as_percent_of_the_mean_size": 3.7, "mean_absolute_difference_in_changes_between_members_as_percent_of_their_mean_size": 7.3}, "ωB97M-V against r²SCAN+rVV10": {"on_each_member's_sign": {"agree": 4, "disagree": 0}, "on_each_pair's_order": {"agree": 5, "disagree": 0, "too_close_to_tell": 1}, "mean_difference": 0.06, "mean_absolute_difference_as_percent_of_the_mean_size": 9.8, "mean_absolute_difference_in_changes_between_members_as_percent_of_their_mean_size": 17.5}}}]}